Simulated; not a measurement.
{"formula": "MgPt7As2", "space_group": "I4/mmm", "property": "orbital make-up of the electronic states", "method": {"name": "r²SCAN, with Löwdin's projections of the states", "program": "our DFT code", "known_error": "In our tests on 61 crystals, our DFT code and VASP agreed within 0.05 eV on a centre and 1 point on a share nine times in ten, but another choice of orbitals often changes a share by 10 to 60% of itself, and typically moves a centre by 0.1 eV, or by 0.3 for an early metal's d and 0.7 for a metal's p."}, "notes": ["Our DFT code projects the states on free atoms' orbitals, made orthogonal by Löwdin's method, and our own script averages over energy, so counts and shares are approximate.", "A shell's centre is the mean energy of the middle 80% of its filled states, over all its element's atoms, and its marks are the means around their 10% and 90% points. Its count includes its share of the bonds, so a formally empty shell has one too.", "Energies are from the Fermi level, and states are counted down to −12 eV, or −17 for As 4s and As 4p. A shell may have gaps between its marks, so its centre is a mean and needn't be a level. Weight in a distant band can pull a mark far out, and the centre too.", "Densities of states are of both spins, and are converged to about 5%, except beside narrow peaks and in dips. Those at the Fermi level are averaged over about 0.1 eV, so beside a steep edge they take in its tail.", "The rest of the states lies in shells that aren't named, such as most elements' outer s, or in no orbital, as between the atoms. Most metals' empty p shells aren't projected on, so their neighbours' counts and shares take in part of that weight.", "These states are calculated without spin–orbit coupling, which would split Pt 5d."], "structure": {"cell": {"a": 3.944, "c": 20.923}, "sites": [["Mg", "2a", 0, 0, 0], ["Pt", "2b", 0, 0, 0.5], ["Pt", "4d", 0, 0.5, 0.25], ["Pt", "8g", 0, 0.5, 0.0956], ["As", "4e", 0, 0, 0.3298]], "relaxed_in": "r²SCAN", "starting_structure": "a guess, made by putting other elements into a known structure and scaling its cell"}, "values": {"filled_shells": {"Pt 5d": {"electrons_per_atom": 9.0, "centre_eV": -3.39, "lower_mark_eV": -5.8, "upper_mark_eV": -1.3}, "As 4s": {"electrons_per_atom": 1.6, "centre_eV": -12.58, "lower_mark_eV": -13.7, "upper_mark_eV": -3.9}, "As 4p": {"electrons_per_atom": 3.4, "centre_eV": -5.69, "lower_mark_eV": -7.7, "upper_mark_eV": -1.4}}, "states_at_the_fermi_level_per_eV_per_atom": 0.39, "mean_states_per_eV_per_atom_in_ranges_from_the_fermi_level": {"−1.5 to 0 eV": 0.63, "−0.3 to 0 eV": 0.44, "0 to 0.3 eV": 0.33, "0 to 1.5 eV": 0.37}, "shares_at_the_fermi_level_percent": {"Pt 5d": 62, "As 4p": 14, "As 4s": 3, "the rest": 21}, "states_at_the_fermi_level_per_eV_per_atom_of_its_element": {"Pt 5d": 0.34, "As 4s": 0.058, "As 4p": 0.28}}, "ground_state": {"method": "r²SCAN", "program": "our DFT code", "energy_above_hull_meV_per_atom": 53, "magnetic_order": "none"}, "notes_on_the_results": {"notes": ["Within 1.5 eV of the Fermi level the density of states, per eV and atom and averaged over about 0.1 eV, is highest (1.31) at the lower end of that range. Within 1.5 eV of the Fermi level it is lowest (0.20) at +0.65 eV."]}, "run_times": {"this_property": ["Our DFT code, r²SCAN single point with density of states (10 atoms, 9×9×9 k-mesh, 17×17×17 k-mesh for the density of states): 26 s on 16 vCPUs (AMD EPYC)."]}}